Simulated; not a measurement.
{"material": "P4/nmm ThOS(001) on R-3m CdCl₂(0001)", "family": "junctions of semiconductors and insulators", "design": {"substrate": "CdCl2", "film": "ThOS", "fit": 1}, "method": "One abrupt interface between two stoichiometric slabs in vacuum, at 0 K, with the film strained to the substrate. Indices are on the axes of each space group's standard setting. Each crystal was relaxed beforehand in r²SCAN+rVV10 in VASP. The learned potential PET-MAD ranked its faces and endings, and with D3 chose the arrangement, and but for magnetic metals and some other magnets set the film's thinning and inner displacements and each slab's far face, which DFT holds as they are. r²SCAN+rVV10 in our DFT code (PAW, 480 eV, dipole correction) relaxed up to 6 Å on each side of the interface, and the same atoms of each slab alone, for up to three pairs of endings. The values are those of the pair with the highest work of separation less the cost of its two cuts, which is the potential's less what the bare slabs gain in DFT. Band edges are those of the unstrained bulk crystals in HSE06, plus any spin–orbit shift from r²SCAN in VASP, lined up by the atoms' potentials in each slab's middle, and followed to the interface along any field there.", "check_against_measurements": {"summary": "The valence offsets were compared with published measurements on 103 pairs, whatever face was measured, and the conduction offsets on 40, many of them derived from measured gaps. They were 0.91 and 0.93 eV off (root mean square). Half of the valence offsets were within 0.38 eV, but 19 missed by over 1 eV, and the worst by 3.9 eV. Sorted afterwards, those with a face that is said to be made neutral by a partly filled plane, or with a warning of a field, did no better than predicting no change, and those with a gap of over 6 eV were about 1.2 eV off. The work and the dipole are unchecked. About a fifth of the library was added after this comparison: most of its magnets, ordered alloys and semimetals, every crystal of over 24 atoms, and those with Pr, Nd or a noble gas.", "properties": {"valence offset": {"bar": "missed, with a mean error in a change of 0.92 eV, against a bar of 0.35 and 1.76 for predicting no change", "least_change_taken_as_resolved": "0.95 eV"}, "conduction offset": {"bar": "missed, with a mean error in a change of 0.70 eV, against a bar of 0.35 and 1.42 for predicting no change", "least_change_taken_as_resolved": "0.95 eV"}}}, "known_limit": "Our DFT code often warns that a k-mesh, which is shifted off Γ, lacks the crystal's symmetry. For 107 bulk crystals with that warning, the HSE06 gaps were within 0.1 eV of VASP's. Its effect on the slabs is untested.", "warnings": ["Nothing tests how far the two crystals would react in time, or whether this interface could be grown. Other faces, endings or oxygen contents can give very different values."], "substrate": {"formula": "CdCl2", "space_group": "R-3m", "lattice_lengths_A": [3.84, 3.84, 17.376], "face": "(0001)", "cells_in_the_ending": 1, "outer_planes_before_relaxing": "Cl, Cd at 1.4 Å, Cl at 2.9 Å", "on_the_relaxed_bare_face": "each element's outermost atom lies at a depth of 0.0 Å for Cl and 1.4 Å for Cd", "hse06_gap_eV": 4.86, "r2scan_rvv10_gap_without_spin_orbit_coupling_eV": 4.06, "spin_orbit_coupling_included": true, "bare_ionisation_energy_eV": 8.77, "bare_electron_affinity_eV": 3.91}, "film": {"formula": "ThOS", "space_group": "P4/nmm", "lattice_lengths_A": [3.967, 3.967, 6.753], "face": "(001)", "cells_in_the_ending": 1, "outer_planes_before_relaxing": "S, Th at 1.1 Å, O₂ at 2.4 Å", "on_the_relaxed_bare_face": "each element's outermost atom lies at a depth of 0.0 Å for S, 1.2 Å for Th and 2.5 Å for O", "note": "The lattice lengths are the unstrained crystal's, and the bare levels the strained film's.", "hse06_gap_eV": 1.85, "r2scan_rvv10_gap_without_spin_orbit_coupling_eV": 1.46, "spin_orbit_coupling_included": true, "bare_ionisation_energy_eV": 6.76, "bare_electron_affinity_eV": 4.92}, "fit": "5 cells of ThOS(001) on 6 of CdCl₂(0001), with [100] along [1-210], in 76.6 Å² and 192 atoms; the film is strained by +0.6% and −3.2% in the plane and +1.4% along its normal", "values": {"valence_offset_eV": 2.21, "conduction_offset_eV": -0.8, "work_of_separation_J_per_m2": 0.21, "shortest_distance_across_A": 3.47, "interface_dipole_eV": 0.21, "alignment": "straddling (type I), with the lower conduction edge in ThOS and the higher valence edge in ThOS"}, "standard_errors": {}, "definitions": {"valence_offset_eV": "The film's valence edge less the substrate's.", "conduction_offset_eV": "The film's conduction edge less the substrate's.", "work_of_separation_J_per_m2": "The energy to part the interface into two relaxed slabs, with the film still strained.", "shortest_distance_across_A": "The shortest distance between an atom of the substrate and one of the film.", "interface_dipole_eV": "How far joining raises the film's levels against the substrate's, from where a common vacuum level puts them."}, "search": ["the learned potential PET-MAD, with D3's dispersion, relaxed 32 placings, and has a work of separation of 0.25 J/m² for this one", "CdCl₂ ends, before relaxing and in one cell of its face, in Cl, Cd at 1.4 Å, Cl at 2.9 Å", "ThOS ends, before relaxing and in one cell of its face, in S, Th at 1.1 Å, O₂ at 2.4 Å"], "other_endings": [], "bonding": "shortest distance across 3.47 Å (S–Cl, the film's atom first); contacts within 1.17 times their covalent radii and 0.7 Å of both atoms' shortest: none", "structure": {"cell_A": [[3.84, 0.0, 0.0], [0.0, 19.954, 0.0], [0.0, 0.0, 64.0]], "symbols": "Cl Cd Cl Cl Cd Cl Cl Cd Cl Cl Cd Cl Cl Cd Cl Cl Cd Cl Cl Cd Cl Cl Cd Cl Cl Cd Cl Cl Cd Cl Cl Cd Cl Cl Cd Cl Cl Cd Cl Cl Cd Cl Cl Cd Cl Cl Cd Cl Cl Cd Cl Cl Cd Cl Cl Cd Cl Cl Cd Cl Cl Cd Cl Cl Cd Cl Cl Cd Cl Cl Cd Cl S Th O O Th S S Th O O Th S S Th O O Th S S Th O O Th S S Th O O Th S S Th O O Th S S Th O O Th S S Th O O Th S S Th O O Th S S Th O O Th S S Th O O Th S S Th O O Th S S Th O O Th S S Th O O Th S S Th O O Th S S Th O O Th S S Th O O Th S S Th O O Th S S Th O O Th S S Th O O Th S", "substrate_atoms": 72, "positions_from_the_learned_potential_A": [[1.92, 1.11, 7.53], [1.92, 3.32, 8.97], [3.84, 2.22, 10.41], [1.92, 3.33, 13.37], [3.84, 2.22, 14.81], [1.92, 1.11, 16.25], [3.84, 2.22, 19.16], [1.92, 1.11, 20.6], [1.92, 3.33, 22.04], [1.91, 1.12, 24.79], [0.01, 19.95, 26.19], [3.8, 2.15, 27.68], [3.84, 4.43, 7.53], [3.84, 6.65, 8.97], [1.92, 5.54, 10.41], [3.84, 6.65, 13.37], [1.92, 5.54, 14.81], [3.84, 4.43, 16.25], [1.92, 5.54, 19.16], [3.84, 4.43, 20.6], [3.84, 6.65, 22.04], [0.01, 4.51, 24.96], [1.9, 3.29, 26.27], [1.97, 5.36, 27.93], [1.92, 7.76, 7.53], [1.92, 9.98, 8.97], [3.84, 8.87, 10.41], [1.92, 9.98, 13.37], [3.84, 8.87, 14.81], [1.92, 7.76, 16.25], [3.84, 8.87, 19.16], [1.92, 7.76, 20.6], [1.92, 9.98, 22.04], [1.88, 7.81, 25.24], [3.84, 6.59, 26.57], [3.71, 8.75, 28.17], [3.84, 11.08, 7.53], [3.84, 13.3, 8.97], [1.92, 12.19, 10.41], [3.84, 13.3, 13.37], [1.92, 12.19, 14.81], [3.84, 11.09, 16.25], [1.92, 12.19, 19.16], [3.84, 11.09, 20.6], [3.84, 13.3, 22.04], [0.01, 11.07, 25.35], [1.88, 9.97, 26.78], [2.02, 12.27, 28.17], [1.92, 14.41, 7.53], [1.92, 16.63, 8.97], [3.84, 15.52, 10.41], [1.92, 16.63, 13.37], [3.84, 15.52, 14.81], [1.92, 14.41, 16.25], [3.84, 15.52, 19.16], [1.92, 14.41, 20.6], [1.92, 16.63, 22.04], [1.9, 14.34, 25.16], [0.03, 13.36, 26.67], [3.75, 15.69, 27.93], [3.84, 17.73, 7.53], [3.84, 19.95, 8.97], [1.92, 18.84, 10.41], [3.84, 19.95, 13.37], [1.92, 18.85, 14.81], [3.84, 17.74, 16.25], [1.92, 18.85, 19.16], [3.84, 17.74, 20.6], [3.84, 19.95, 22.04], [3.83, 17.67, 24.88], [1.88, 16.67, 26.38], [1.95, 18.94, 27.69], [2.85, 8.49, 56.47], [0.94, 6.49, 55.32], [0.94, 8.48, 53.96], [2.86, 6.49, 53.97], [2.86, 8.49, 52.6], [0.94, 6.49, 51.5], [2.86, 8.48, 49.61], [0.94, 6.49, 48.51], [0.94, 8.48, 47.13], [2.86, 6.49, 47.14], [2.86, 8.48, 45.76], [0.94, 6.49, 44.66], [2.86, 8.48, 42.77], [0.94, 6.49, 41.66], [0.94, 8.48, 40.29], [2.86, 6.49, 40.29], [2.86, 8.48, 38.91], [0.94, 6.49, 37.81], [2.86, 8.48, 35.92], [0.94, 6.49, 34.81], [0.94, 8.49, 33.46], [2.85, 6.49, 33.46], [2.86, 8.49, 32.09], [0.92, 6.5, 30.97], [2.85, 4.49, 56.47], [0.94, 2.5, 55.32], [0.94, 4.49, 53.96], [2.86, 2.5, 53.97], [2.86, 4.5, 52.6], [0.94, 2.5, 51.5], [2.86, 4.49, 49.61], [0.94, 2.5, 48.51], [0.94, 4.49, 47.13], [2.86, 2.5, 47.14], [2.86, 4.49, 45.76], [0.94, 2.5, 44.66], [2.86, 4.49, 42.77], [0.94, 2.5, 41.66], [0.94, 4.49, 40.29], [2.86, 2.5, 40.29], [2.86, 4.49, 38.91], [0.94, 2.5, 37.81], [2.86, 4.49, 35.92], [0.94, 2.5, 34.81], [0.94, 4.5, 33.45], [2.86, 2.5, 33.45], [2.85, 4.5, 32.08], [0.96, 2.51, 30.96], [2.85, 0.5, 56.47], [0.94, 18.46, 55.32], [0.94, 0.5, 53.96], [2.86, 18.46, 53.97], [2.86, 0.5, 52.6], [0.94, 18.46, 51.5], [2.86, 0.5, 49.61], [0.94, 18.46, 48.51], [0.94, 0.5, 47.13], [2.86, 18.46, 47.14], [2.86, 0.5, 45.76], [0.94, 18.46, 44.66], [2.86, 0.5, 42.77], [0.94, 18.46, 41.66], [0.94, 0.5, 40.29], [2.86, 18.46, 40.29], [2.86, 0.5, 38.91], [0.94, 18.46, 37.81], [2.86, 0.5, 35.92], [0.94, 18.46, 34.81], [0.94, 0.5, 33.44], [2.86, 18.46, 33.45], [2.86, 0.5, 32.08], [0.91, 18.45, 30.96], [2.85, 16.47, 56.47], [0.94, 14.47, 55.32], [0.94, 16.47, 53.96], [2.86, 14.47, 53.97], [2.86, 16.47, 52.6], [0.94, 14.47, 51.5], [2.86, 16.46, 49.61], [0.94, 14.47, 48.51], [0.94, 16.47, 47.13], [2.86, 14.47, 47.14], [2.86, 16.47, 45.76], [0.94, 14.47, 44.66], [2.86, 16.46, 42.77], [0.94, 14.47, 41.66], [0.94, 16.47, 40.29], [2.86, 14.47, 40.29], [2.86, 16.47, 38.91], [0.94, 14.47, 37.81], [2.86, 16.46, 35.92], [0.94, 14.47, 34.81], [0.94, 16.46, 33.45], [2.86, 14.47, 33.46], [2.86, 16.46, 32.08], [0.95, 14.45, 30.97], [2.85, 12.48, 56.47], [0.94, 10.48, 55.32], [0.94, 12.48, 53.96], [2.86, 10.48, 53.97], [2.86, 12.48, 52.6], [0.94, 10.48, 51.5], [2.86, 12.47, 49.61], [0.94, 10.48, 48.51], [0.94, 12.48, 47.13], [2.86, 10.48, 47.14], [2.86, 12.48, 45.76], [0.94, 10.48, 44.66], [2.86, 12.47, 42.77], [0.94, 10.48, 41.66], [0.94, 12.48, 40.29], [2.86, 10.48, 40.29], [2.86, 12.48, 38.91], [0.94, 10.48, 37.81], [2.86, 12.47, 35.92], [0.94, 10.48, 34.81], [0.94, 12.47, 33.46], [2.86, 10.48, 33.46], [2.86, 12.47, 32.08], [0.94, 10.48, 30.98]], "relaxed_positions_A": [[1.92, 1.11, 7.53], [1.92, 3.32, 8.97], [3.84, 2.22, 10.41], [1.92, 3.33, 13.37], [3.84, 2.22, 14.81], [1.92, 1.11, 16.25], [3.84, 2.22, 19.16], [1.92, 1.11, 20.6], [1.92, 3.33, 22.04], [1.91, 1.12, 24.78], [0.0, 19.95, 26.19], [3.8, 2.17, 27.65], [3.84, 4.43, 7.53], [3.84, 6.65, 8.97], [1.92, 5.54, 10.41], [3.84, 6.65, 13.37], [1.92, 5.54, 14.81], [3.84, 4.43, 16.25], [1.92, 5.54, 19.16], [3.84, 4.43, 20.6], [3.84, 6.65, 22.04], [-0.0, 4.5, 24.91], [1.9, 3.3, 26.25], [1.95, 5.4, 27.85], [1.92, 7.76, 7.53], [1.92, 9.98, 8.97], [3.84, 8.87, 10.41], [1.92, 9.98, 13.37], [3.84, 8.87, 14.81], [1.92, 7.76, 16.25], [3.84, 8.87, 19.16], [1.92, 7.76, 20.6], [1.92, 9.98, 22.04], [1.89, 7.81, 25.16], [3.83, 6.61, 26.51], [3.76, 8.76, 28.08], [3.84, 11.08, 7.53], [3.84, 13.3, 8.97], [1.92, 12.19, 10.41], [3.84, 13.3, 13.37], [1.92, 12.19, 14.81], [3.84, 11.09, 16.25], [1.92, 12.19, 19.16], [3.84, 11.09, 20.6], [3.84, 13.3, 22.04], [0.0, 11.06, 25.26], [1.88, 9.97, 26.71], [1.99, 12.26, 28.08], [1.92, 14.41, 7.53], [1.92, 16.63, 8.97], [3.84, 15.52, 10.41], [1.92, 16.63, 13.37], [3.84, 15.52, 14.81], [1.92, 14.41, 16.25], [3.84, 15.52, 19.16], [1.92, 14.41, 20.6], [1.92, 16.63, 22.04], [1.91, 14.34, 25.09], [0.02, 13.34, 26.6], [3.79, 15.66, 27.85], [3.84, 17.73, 7.53], [3.84, 19.95, 8.97], [1.92, 18.84, 10.41], [3.84, 19.95, 13.37], [1.92, 18.85, 14.81], [3.84, 17.74, 16.25], [1.92, 18.85, 19.16], [3.84, 17.74, 20.6], [3.84, 19.95, 22.04], [3.84, 17.68, 24.85], [1.9, 16.65, 26.34], [1.95, 18.91, 27.66], [2.85, 8.49, 56.53], [0.94, 6.49, 55.38], [0.94, 8.49, 54.02], [2.86, 6.49, 54.03], [2.86, 8.49, 52.66], [0.94, 6.49, 51.56], [2.86, 8.48, 49.67], [0.94, 6.49, 48.57], [0.94, 8.49, 47.19], [2.86, 6.49, 47.2], [2.86, 8.48, 45.82], [0.94, 6.49, 44.72], [2.86, 8.48, 42.82], [0.94, 6.49, 41.72], [0.94, 8.49, 40.34], [2.86, 6.49, 40.35], [2.86, 8.48, 38.97], [0.94, 6.49, 37.87], [2.86, 8.48, 35.98], [0.94, 6.49, 34.87], [0.94, 8.48, 33.5], [2.86, 6.49, 33.51], [2.86, 8.49, 32.13], [0.92, 6.5, 30.98], [2.85, 4.5, 56.53], [0.94, 2.5, 55.38], [0.94, 4.49, 54.02], [2.86, 2.5, 54.03], [2.86, 4.5, 52.66], [0.94, 2.5, 51.56], [2.86, 4.49, 49.67], [0.94, 2.5, 48.57], [0.94, 4.49, 47.19], [2.86, 2.5, 47.2], [2.86, 4.49, 45.82], [0.94, 2.5, 44.72], [2.86, 4.49, 42.82], [0.94, 2.5, 41.72], [0.94, 4.49, 40.34], [2.86, 2.5, 40.35], [2.86, 4.49, 38.97], [0.94, 2.5, 37.87], [2.86, 4.49, 35.98], [0.94, 2.5, 34.87], [0.94, 4.49, 33.49], [2.86, 2.5, 33.51], [2.86, 4.5, 32.13], [0.97, 2.5, 30.97], [2.85, 0.5, 56.53], [0.94, 18.46, 55.38], [0.94, 0.5, 54.02], [2.86, 18.46, 54.03], [2.86, 0.5, 52.66], [0.94, 18.46, 51.56], [2.86, 0.5, 49.67], [0.94, 18.46, 48.57], [0.94, 0.5, 47.19], [2.86, 18.46, 47.2], [2.86, 0.5, 45.82], [0.94, 18.46, 44.72], [2.86, 0.5, 42.82], [0.94, 18.46, 41.72], [0.94, 0.5, 40.34], [2.86, 18.46, 40.35], [2.86, 0.5, 38.97], [0.94, 18.46, 37.87], [2.86, 0.5, 35.98], [0.94, 18.46, 34.87], [0.94, 0.5, 33.49], [2.85, 18.46, 33.51], [2.86, 0.5, 32.13], [0.91, 18.45, 30.97], [2.85, 16.47, 56.53], [0.94, 14.47, 55.38], [0.94, 16.47, 54.02], [2.86, 14.47, 54.03], [2.86, 16.47, 52.66], [0.94, 14.47, 51.56], [2.86, 16.47, 49.67], [0.94, 14.47, 48.57], [0.94, 16.47, 47.19], [2.86, 14.47, 47.2], [2.86, 16.47, 45.82], [0.94, 14.47, 44.72], [2.86, 16.47, 42.82], [0.94, 14.47, 41.72], [0.94, 16.47, 40.34], [2.86, 14.47, 40.35], [2.86, 16.47, 38.97], [0.94, 14.47, 37.87], [2.86, 16.47, 35.98], [0.94, 14.47, 34.87], [0.94, 16.46, 33.49], [2.86, 14.47, 33.51], [2.86, 16.46, 32.13], [0.95, 14.46, 30.97], [2.85, 12.48, 56.53], [0.94, 10.48, 55.38], [0.94, 12.48, 54.02], [2.86, 10.48, 54.03], [2.86, 12.48, 52.66], [0.94, 10.48, 51.56], [2.86, 12.47, 49.67], [0.94, 10.48, 48.57], [0.94, 12.48, 47.19], [2.86, 10.48, 47.2], [2.86, 12.48, 45.82], [0.94, 10.48, 44.72], [2.86, 12.47, 42.82], [0.94, 10.48, 41.72], [0.94, 12.48, 40.34], [2.86, 10.48, 40.35], [2.86, 12.48, 38.97], [0.94, 10.48, 37.87], [2.86, 12.47, 35.98], [0.94, 10.48, 34.87], [0.94, 12.47, 33.5], [2.86, 10.48, 33.51], [2.86, 12.47, 32.13], [0.94, 10.48, 30.98]], "largest_force_eV_per_A": 0.072}, "run_times": ["structure search with the learned potential PET-MAD and D3 (192 atoms): 267 s on 16 vCPUs (AMD EPYC).", "r²SCAN+rVV10 potentials and edges of a bulk crystal in our DFT code, 2 runs (3 to 6 atoms): 5 to 9 s each on 16 vCPUs (AMD EPYC, Intel Xeon).", "HSE06 band edges of a bulk crystal in our DFT code, 2 runs (3 to 6 atoms): 5 to 6 s each on 16 vCPUs (AMD EPYC).", "r²SCAN+rVV10 relaxation of a slab in our DFT code, 3 runs (72 to 192 atoms): 43 to 1,390 s each on 16 vCPUs (AMD EPYC, Intel Xeon).", "r²SCAN+rVV10 single point of a slab in our DFT code (192 atoms): 254 s on 60 vCPUs (Intel Xeon).", "r²SCAN+rVV10 single point of a slab in our DFT code, 2 runs (72 to 120 atoms): 35 to 249 s each on 16 vCPUs (AMD EPYC, Intel Xeon)."]}